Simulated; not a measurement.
{"formula": "TcPoF6", "space_group": "C2/m", "property": "effective masses", "method": {"name": "r²SCAN+rVV10 without spin–orbit coupling or phonons, as the bare bands' conductivity masses, averaged over each edge's carriers at 300 K", "program": "The DFT code and BoltzTraP2 26.3.1"}, "notes": ["The layers lie in the bc plane.", "A carrier's mass is the harmonic mean over directions.", "The distance to the next band is the least at one k-point, among the states within 0.1 eV of the edge.", "Spin–orbit coupling on its heavy atoms can change the masses markedly.", "The moments are held in their order, which a real crystal may have lost at 300 K. Another order, even of nearly the same energy, can halve or double a heavy mass.", "Values are capped at 50 mₑ. A heavier mass is only rough, and the interpolation's noise can make it far too light.", "The remaining notes are on the crystal's structure and ground state.", "Nearly all the compounds of Po from which the hull is built are copies of like elements' compounds, so a missing competing phase is likelier than usual.", "Without a U, the gap in r²SCAN+rVV10 of a compound with moments on an open d shell can be several times too narrow.", "r²SCAN+rVV10 can choose the wrong magnetic order, or give one to a crystal that really has none."], "caution": "Some of these results are doubtful; see the notes after them.", "structure": {"cell": {"a": 9.335, "b": 5.697, "c": 4.959, "beta": 109.62}, "sites": [["Tc", "2a", 0, 0, 0], ["Po", "2d", 0, 0.5, 0.5], ["F", "4i", 0.1398, 0, 0.797], ["F", "8j", 0.1067, 0.2492, 0.2659]], "relaxed_in": "r²SCAN+rVV10", "starting_structure": "a guess, made by putting other elements into another crystal's structure, with its cell estimated from like compounds, by learned potentials and a fit to DFT's volumes"}, "values": {"electron_mass_mₑ": 7.7, "electron_masses_by_direction_mₑ": {"along b": 3.1, "at 15° from a": 20, "at 15° from the normal to the ab plane": "over 50"}, "electron_mass_within_layers_mₑ": 5.7, "electron_density_of_states_mass_mₑ": 7.0, "effective_density_of_conduction_states_at_300_K_per_cm3": 4.6e+20, "distance_to_the_next_conduction_band_of_its_spin_eV": 0.16, "hole_mass_mₑ": 4.3, "hole_masses_by_direction_mₑ": {"along b": 3.2, "at 14° from [10−1]": 4.3, "at 22° from [101]": 6.2}, "hole_mass_within_layers_mₑ": 3.9, "hole_density_of_states_mass_mₑ": 6.3, "effective_density_of_valence_states_at_300_K_per_cm3": 3.9e+20, "distance_to_the_next_valence_band_of_its_spin_eV": 0.03}, "ground_state": {"method": "r²SCAN+rVV10", "program": "dft", "energy_above_hull_meV_per_atom": 130, "magnetic_order": "antiferromagnetic"}, "notes_on_the_results": {"notes": ["Electrons: 3.08 mₑ along b, 20.4 at 15° from a and 68 at 15° from the normal to the ab plane, with a harmonic mean of 7.73. Within the layers the mass runs from 3.08 mₑ along b to 39.2 along c, with a harmonic mean of 5.72. Their density-of-states mass, with all bands and valleys, is 6.96 mₑ. At the edge's own wavevector, the next band of its spin lies 0.23 eV higher. Among the states within 0.1 eV of the edge, that vertical distance falls to about 0.16 eV.", "The gap of these bands, 1.03 eV, is well under HSE06's, 1.92, so their edges may be other states than the real ones, or have other shapes.", "The magnetic cell is twice as large as the crystal's primitive cell. That folds the bands, so the next band can be the same one, brought from another wavevector.", "The remaining notes are on the crystal's structure and ground state.", "The crystal's relaxation moved far from the starting structure."], "on_the_method": {"known_error": "We have no test on magnets or on bands as narrow as its electrons' and holes', whose masses depend strongly on the functional, and whose real carriers often hop as small polarons."}}, "run_times": {"this_property": ["r²SCAN+rVV10 single point with band energies, 6 runs (16 atoms, 192 k-points, spin-polarised): from 33 s (bands at 69 k-points) to 2.3 min (bands at 320 k-points) on 16 vCPUs, summing to 6.7 min.", "BoltzTraP2, band interpolation and Boltzmann transport (16 atoms, 10 bands, 334 irreducible k-points): 9 s on 4 vCPUs (AMD EPYC).", "Together these used 1.8 vCPU-hours."]}}